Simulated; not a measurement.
{"series": "The Σ7 (321)[-111] symmetric tilt boundary in CsCl type crystals", "what_changes": "the crystal", "about": "These values are gathered from the members' own records, and the series may have further members that aren't given here. A pair of members is compared in the methods that have both. The methods disagree on it if two put it in opposite orders, each by more than any stated margin, and it's otherwise too close to tell if one is within that margin. Signs are counted likewise. A percentage is null where the mean size is within the margin. Agreement between methods doesn't show that they're right.", "quantities": [{"quantity": "the boundary's energy, in J/m²", "methods_and_checks": [{"for": ["CoAl"], "about": "DFT at 0 K in the DFT code, on the lowest form that a search with potentials found, but for any that was set aside. The boundary has the crystal's own composition. The parted faces keep the boundary's repeat, with no larger reconstruction, and may keep part of the boundary. A larger repeat or a further search may find a weaker cut. Our energies of conducting compounds' boundaries have no lab check, as we found no usable measurement."}, {"for": ["IrAl", "NiAl", "RhAl", "RuAl"], "about": "DFT at 0 K in the DFT code, on the lowest form that a search with potentials found, but for any that was set aside. r²SCAN relaxed it, and PBEsol and RPBE are single points, scaled to their own bulk volumes. The boundary has the crystal's own composition. The parted faces keep the boundary's repeat, with no larger reconstruction, and may keep part of the boundary. A larger repeat or a further search may find a weaker cut. Our energies of conducting compounds' boundaries have no lab check, as we found no usable measurement."}], "members": [{"member": "CoAl"}, {"member": "IrAl", "r²SCAN": 1.203, "PBEsol": 1.155, "RPBE": 0.992}, {"member": "NiAl", "r²SCAN": 1.102, "PBEsol": 1.028, "RPBE": 0.896}, {"member": "RhAl", "r²SCAN": 1.341, "PBEsol": 1.293, "RPBE": 1.119}, {"member": "RuAl", "note": "With all its atoms free, the cleaved cell's thin grains or its second boundary changed, and r²SCAN's work of separation was 3.82 J/m². So the half of it around that boundary was held, which can leave the work a few per cent high.", "r²SCAN": 1.542, "PBEsol": 1.514, "RPBE": 1.351}]}, {"quantity": "the work of separation, in J/m²", "methods_and_checks": [{"for": ["CoAl"], "about": "DFT at 0 K in the DFT code, on the lowest form that a search with potentials found, but for any that was set aside. The boundary has the crystal's own composition. The parted faces keep the boundary's repeat, with no larger reconstruction, and may keep part of the boundary. A larger repeat or a further search may find a weaker cut. Our energies of conducting compounds' boundaries have no lab check, as we found no usable measurement."}, {"for": ["IrAl", "NiAl", "RhAl", "RuAl"], "about": "DFT at 0 K in the DFT code, on the lowest form that a search with potentials found, but for any that was set aside. r²SCAN relaxed it, and PBEsol and RPBE are single points, scaled to their own bulk volumes. The boundary has the crystal's own composition. The parted faces keep the boundary's repeat, with no larger reconstruction, and may keep part of the boundary. A larger repeat or a further search may find a weaker cut. Our energies of conducting compounds' boundaries have no lab check, as we found no usable measurement."}], "members": [{"member": "CoAl"}, {"member": "IrAl", "r²SCAN": 3.54, "PBEsol": 3.71, "RPBE": 2.91}, {"member": "NiAl", "r²SCAN": 3.0, "PBEsol": 3.15, "RPBE": 2.44}, {"member": "RhAl", "r²SCAN": 3.21, "PBEsol": 3.4, "RPBE": 2.61}, {"member": "RuAl", "note": "With all its atoms free, the cleaved cell's thin grains or its second boundary changed, and r²SCAN's work of separation was 3.82 J/m². So the half of it around that boundary was held, which can leave the work a few per cent high.", "r²SCAN": 3.83, "PBEsol": 4.1, "RPBE": 3.25}]}, {"quantity": "the excess volume, in Å³/Å²", "methods_and_checks": [{"for": ["CoAl"], "about": "DFT at 0 K in the DFT code, on the lowest form that a search with potentials found, but for any that was set aside. The boundary has the crystal's own composition. The parted faces keep the boundary's repeat, with no larger reconstruction, and may keep part of the boundary. A larger repeat or a further search may find a weaker cut. Our energies of conducting compounds' boundaries have no lab check, as we found no usable measurement."}, {"for": ["IrAl", "NiAl", "RhAl", "RuAl"], "about": "DFT at 0 K in the DFT code, on the lowest form that a search with potentials found, but for any that was set aside. r²SCAN relaxed it, and PBEsol and RPBE are single points, scaled to their own bulk volumes. The boundary has the crystal's own composition. The parted faces keep the boundary's repeat, with no larger reconstruction, and may keep part of the boundary. A larger repeat or a further search may find a weaker cut. Our energies of conducting compounds' boundaries have no lab check, as we found no usable measurement."}], "members": [{"member": "CoAl"}, {"member": "IrAl", "r²SCAN": 0.38}, {"member": "NiAl", "r²SCAN": 0.23}, {"member": "RhAl", "r²SCAN": 0.37}, {"member": "RuAl", "note": "With all its atoms free, the cleaved cell's thin grains or its second boundary changed, and r²SCAN's work of separation was 3.82 J/m². So the half of it around that boundary was held, which can leave the work a few per cent high.", "r²SCAN": 0.24}]}]}